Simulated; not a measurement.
{"property": "how strain changes a point defect's energies", "host": "β-Ga2O3", "formula": "Ga2O3", "defect": "Fe on a site of Ga paired with Mg on a site of Ga", "symbol": "Fe_Ga–Mg_Ga", "method": "Plane-wave PAW DFT, in a supercell of 170 sites with one k-point away from Γ, Gaussian smearing of 0.01 eV and no symmetry, at 0 K and without vibrations, dispersion or spin–orbit coupling. Each charge starts from its own lowest site, structure and spin, which a search of many sites, rebonded shapes and random moves had found in r²SCAN and HSE06, without strain and with an older build. HSE06 relaxed the atoms to 0.005 eV/Å without strain, and to 0.01 at each strain of the series. DD-r²SCAN and r²SCAN each moved the atoms again, without strain. Each method has its own lattice and elastic constants, and its cutoff's middle is 510 eV in HSE06, 570 eV in DD-r²SCAN and 570 eV in r²SCAN. DD-r²SCAN is a dielectric-dependent global hybrid on r²SCAN, whose 26.5% of exact exchange is the inverse of r²SCAN's optical permittivity. G₀W₀ gives only the slope of the host's gap, on r²SCAN's orbitals and lattice and among 4×2×2 k-points, and warned that its gap or screening isn't converged. Each relaxed cell was searched for lower electronic states, with an open shell's net spin held. A strained one starts from the unstrained structure and magnetic order, so another form may come lower under strain. Dipoles come from the stress less the perfect supercell's, averaged over the defect's own symmetry. Charged formation energies have Kumagai and Oba's correction, with r²SCAN's static permittivity and its slope in the strain. Their dipoles take the band edge's own slope, in place of the program's estimated offset.", "known_error": "Against measurements, and as a share of their mean size, HSE06 missed the volumes of 12 dopants in Si, Ge, GaAs and diamond by 20% on average, the pressure shifts of 16 levels in Si, Ge, GaAs and InP by 19%, and the traceless dipoles of 6 defects in Si and diamond by 26%, with every clear sign right. Most of those levels' shifts are largely the band's own. No other host was checked, and so no oxide or nitride.", "definitions": "Strain and stress are positive in tension. The conventional cell's a lies along x and its b in the plane of x and y, and tensors are listed as xx, yy, zz, yz, xz and xy. The elastic dipole is minus the formation energy's slope in the strain, with the atoms' chemical potentials fixed. The relaxation volume is that energy's slope in the pressure, where 1 Å³ is 6.24 meV/GPa. It's the crystal's change of volume at a fixed number of sites. An atom's listed neighbours are only its nearest, and may leave out bonds that are over about a tenth longer. A charged defect's values depend on where its electrons go, and have the Fermi level tied to the valence band's top unless they name the conduction band. Where a strain splits either edge, dipoles and slopes take its mean, while the series takes the highest valence state and the lowest conduction one. Under biaxial strain the crystal is a film on the named plane with a free face, and under uniaxial stress a bar along the named direction with free sides, both by linear elasticity. The values hold only for the printed form and its copies under the host's symmetry. Any form on an unlike site or along an unlike bond wasn't strained, though it can lie close in energy and have slopes of the other sign.", "notes": ["All the methods share a supercell and k-point that needn't have the host's symmetry. Where an unpaired electron has nearly equal orbitals to choose from, that can pick one or turn the dipole."], "host_crystal": {"space_group": "C2/m", "a_b_c_Å": {"HSE06": [12.279, 3.042, 5.808], "DD-r²SCAN": [12.163, 3.017, 5.77], "r²SCAN": [12.256, 3.04, 5.809]}, "β_in_HSE06_degrees": 103.8, "volume_per_atom_Å3": {"HSE06": 10.53, "DD-r²SCAN": 10.28, "r²SCAN": 10.51}, "bulk_modulus_GPa": {"HSE06": 181, "DD-r²SCAN": 197, "r²SCAN": 181}, "elastic_constants_in_HSE06_GPa": {"C11": 246, "C12": 127, "C13": 135, "C15": -19, "C22": 357, "C23": 81, "C25": 14, "C33": 358, "C35": 8, "C44": 52, "C46": 18, "C55": 76, "C66": 99}, "band_gap_eV": {"HSE06": 4.19, "DD-r²SCAN": 5.74, "r²SCAN": 3.02}, "gap_under_pressure_meV_per_GPa": {"HSE06": 46.3, "DD-r²SCAN": 44.7, "r²SCAN": 45.0, "G₀W₀": 53.8}, "dipole_to_add_per_unit_charge_for_the_conduction_band_in_HSE06_eV": [8.4, 7.8, 9.0, 0.0, -0.6, 0.0]}, "states": [{"charge": 1, "net_spin_μB": 3, "structure_in_HSE06": {"point_group_within_0.04_Å": "1", "in_words": "One Mg has 6 O at 1.97 to 2.20 Å, and lies on a site of Ga, which in the perfect crystal has 6 neighbours at a mean 2.00 Å. One Fe has 6 O at 1.75 to 1.98 Å, and lies on a site of Ga, which in the perfect crystal has 6 neighbours at a mean 2.00 Å. The largest moments, in μB, are 2.77 on Fe and 0.16 on O.", "nearest_atoms_Å": ["Mg 0.00 -1.54 0.01", "Fe 0.00 1.54 -0.01", "O 0.32 0.26 -1.16", "O 0.28 2.96 -1.13", "O -1.83 1.54 -0.33", "O 1.82 1.58 0.56", "O -0.16 0.20 1.34", "O -1.93 -1.49 -0.38", "O -0.17 2.99 1.33", "O 0.41 -3.07 -1.22", "O 1.93 -1.45 0.70", "O -0.14 -3.08 1.42"]}, "Bader_charges_and_volumes_in_HSE06": "Mg +1.76 e and 4.6 Å³; Fe +2.06 e and 6.3 Å³; the perfect host's Ga +2.01 e and 7.7 Å³; the perfect host's O -1.34 e and 12.4 Å³", "elastic_dipole_eV": {"HSE06": [-1.7, -0.5, -0.8, -0.1, 0.2, -0.1], "DD-r²SCAN": [-1.5, 0.2, -0.3, -0.1, 0.3, 0.0], "r²SCAN": [-1.9, -1.0, -0.9, 0.0, 0.1, 0.0]}, "relaxation_volume_Å3": {"HSE06": -1.0, "DD-r²SCAN": -0.6, "r²SCAN": -1.2}, "relaxation_volume_with_the_Fermi_level_at_the_conduction_band_Å3": {"HSE06": 6.5, "DD-r²SCAN": 6.6, "r²SCAN": 6.0}, "slopes_of_the_formation_energy": {"meV_per_%_of_biaxial_strain": {"(0 0 1)": {"HSE06": 16, "DD-r²SCAN": 11, "r²SCAN": 24}}, "meV_per_%_of_strain_under_uniaxial_stress": {"[1 0 0]": {"HSE06": 12, "DD-r²SCAN": 14, "r²SCAN": 13}}}}, {"charge": 0, "net_spin_μB": 4, "structure_in_HSE06": {"point_group_within_0.04_Å": "1", "in_words": "One Mg has 6 O at 1.99 to 2.16 Å, and lies on a site of Ga, which in the perfect crystal has 6 neighbours at a mean 2.00 Å. One Fe has 6 O at 1.78 to 2.10 Å, and lies on a site of Ga, which in the perfect crystal has 6 neighbours at a mean 2.00 Å. The largest moments, in μB, are 3.54 on Fe, 0.13 on O and 0.10 on O.", "nearest_atoms_Å": ["Mg 0.01 -1.53 0.01", "Fe -0.01 1.53 -0.01", "O 0.35 0.22 -1.17", "O 0.32 2.98 -1.16", "O -0.14 0.14 1.37", "O -1.95 1.53 -0.36", "O -0.16 2.97 1.32", "O -1.94 -1.49 -0.39", "O 0.41 -3.08 -1.21", "O 1.96 -1.48 0.70", "O 1.98 1.55 0.68", "O -0.12 -3.09 1.41"]}, "Bader_charges_and_volumes_in_HSE06": "Mg +1.76 e and 4.6 Å³; Fe +2.04 e and 6.8 Å³", "elastic_dipole_eV": {"HSE06": [4.3, -0.2, 0.7, -0.8, 0.9, -0.1], "DD-r²SCAN": [4.3, 0.5, 1.2, -1.0, 0.9, -0.1], "r²SCAN": [4.1, -0.1, 0.9, -0.8, 0.8, -0.1]}, "relaxation_volume_Å3": {"HSE06": 1.8, "DD-r²SCAN": 1.9, "r²SCAN": 1.8}, "slopes_of_the_formation_energy": {"meV_per_%_of_biaxial_strain": {"(0 0 1)": {"HSE06": -38, "DD-r²SCAN": -41, "r²SCAN": -35}}, "meV_per_%_of_strain_under_uniaxial_stress": {"[1 0 0]": {"HSE06": -44, "DD-r²SCAN": -41, "r²SCAN": -41}}}}, {"charge": -1, "net_spin_μB": 5, "structure_in_HSE06": {"point_group_within_0.04_Å": "1", "in_words": "One Mg has 6 O at 2.00 to 2.14 Å, and lies on a site of Ga, which in the perfect crystal has 6 neighbours at a mean 2.00 Å. One Fe has 6 O at 1.89 to 2.17 Å, and lies on a site of Ga, which in the perfect crystal has 6 neighbours at a mean 2.00 Å. The largest moments, in μB, are 4.22 on Fe, 0.18 on O, 0.12 on O and 0.10 on O.", "nearest_atoms_Å": ["Mg 0.00 -1.51 0.02", "Fe 0.00 1.51 -0.02", "O 0.39 0.08 -1.20", "O -1.95 1.54 -0.33", "O 0.34 3.10 -1.16", "O -1.97 -1.49 -0.34", "O 0.39 -3.09 -1.18", "O -0.14 0.07 1.47", "O 1.93 1.57 0.71", "O 1.95 -1.50 0.76", "O -0.15 -3.10 1.46", "O -0.15 3.12 1.43"]}, "Bader_charges_and_volumes_in_HSE06": "Mg +1.75 e and 4.5 Å³; Fe +1.96 e and 7.5 Å³", "elastic_dipole_eV": {"HSE06": [5.7, 5.6, 5.6, 0.0, 0.3, 0.0], "DD-r²SCAN": [6.1, 6.2, 6.2, 0.0, 0.2, 0.0], "r²SCAN": [5.9, 5.6, 5.5, 0.1, 0.3, 0.0]}, "relaxation_volume_Å3": {"HSE06": 5.0, "DD-r²SCAN": 5.0, "r²SCAN": 5.1}, "relaxation_volume_with_the_Fermi_level_at_the_conduction_band_Å3": {"HSE06": -2.4, "DD-r²SCAN": -2.2, "r²SCAN": -2.1}, "slopes_of_the_formation_energy": {"meV_per_%_of_biaxial_strain": {"(0 0 1)": {"HSE06": -80, "DD-r²SCAN": -84, "r²SCAN": -81}}, "meV_per_%_of_strain_under_uniaxial_stress": {"[1 0 0]": {"HSE06": -24, "DD-r²SCAN": -23, "r²SCAN": -26}}}}], "levels": [{"transition": "(+1/0)", "above_the_valence_band_eV": {"HSE06": 0.64, "DD-r²SCAN": 0.97, "r²SCAN": 0.56}, "growth_of_its_distance_from_the_valence_band_meV_per_GPa": {"HSE06": 17, "DD-r²SCAN": 16, "r²SCAN": 19}, "growth_of_its_distance_from_the_conduction_band_meV_per_GPa": {"HSE06": 29, "DD-r²SCAN": 29, "r²SCAN": 26}}, {"transition": "(0/-1)", "above_the_valence_band_eV": {"HSE06": 1.18, "DD-r²SCAN": 1.53, "r²SCAN": 1.01}, "growth_of_its_distance_from_the_valence_band_meV_per_GPa": {"HSE06": 20, "DD-r²SCAN": 19, "r²SCAN": 20}, "growth_of_its_distance_from_the_conduction_band_meV_per_GPa": {"HSE06": 26, "DD-r²SCAN": 26, "r²SCAN": 25}}], "agreement_of_the_methods": "Each of the defect's volumes and slopes has 3 methods. Of the 15 that aren't close to zero, they agree on every sign, and their range is a median 10% of the largest size. They agree on the order of the charges' volumes.", "series_in_HSE06": {"hydrostatic_pressure": {"volume_change_%": [-1.5, 0.0, 1.5], "pressure_GPa": [2.8, 0.0, -2.63], "band_gap_eV": [4.316, 4.19, 4.065], "charge_+1": {"change_in_formation_energy_meV": [-19, 0, 12], "the_same_at_the_conduction_band_meV": [107, 0, -113], "mean_distance_from_Mg_to_its_6_nearest_O_Å": [2.069, 2.082, 2.095], "mean_distance_from_Fe_to_its_5_nearest_O_Å": [1.843, 1.851, 1.859]}, "charge_0": {"change_in_formation_energy_meV": [28, 0, -33], "mean_distance_from_Mg_to_its_6_nearest_O_Å": [2.067, 2.08, 2.093], "mean_distance_from_Fe_to_its_5_nearest_O_Å": [1.906, 1.914, 1.921]}, "charge_-1": {"change_in_formation_energy_meV": [84, 0, -86], "mean_distance_from_Mg_to_its_6_nearest_O_Å": [2.06, 2.073, 2.087], "mean_distance_from_Fe_to_its_5_nearest_O_Å": [1.991, 2.0, 2.009]}, "(+1/0)_above_the_valence_band_eV": [0.689, 0.642, 0.597], "(0/-1)_above_the_valence_band_eV": [1.238, 1.182, 1.129]}, "biaxial_strain_on_(0 0 1)": {"strain_%": [-2.0, -1.0, 0.0, 1.0, 2.0], "stress_GPa": [-7.17, -3.62, 0.0, 3.62, 7.17], "volume_change_per_unit_strain": 1.39, "band_gap_eV": [4.386, 4.293, 4.19, 4.038, 3.861], "rise_of_the_valence_top_beyond_its_mean_slope_meV": [-2, -1, 0, 41, 98], "charge_+1": {"change_in_formation_energy_meV": [-62, -24, 0, 50, 104], "the_same_at_the_conduction_band_meV": [134, 79, 0, -102, -225], "mean_distance_from_Mg_to_its_6_nearest_O_Å": [2.053, 2.067, 2.082, 2.097, 2.113], "mean_distance_from_Fe_to_its_5_nearest_O_Å": [1.839, 1.844, 1.851, 1.858, 1.865]}, "charge_0": {"change_in_formation_energy_meV": [49, 31, 0, -44, -100], "mean_distance_from_Mg_to_its_6_nearest_O_Å": [2.052, 2.066, 2.08, 2.095, 2.11], "mean_distance_from_Fe_to_its_5_nearest_O_Å": [1.9, 1.907, 1.914, 1.92, 1.926]}, "charge_-1": {"change_in_formation_energy_meV": [146, 77, 0, -125, -273], "mean_distance_from_Mg_to_its_6_nearest_O_Å": [2.049, 2.061, 2.073, 2.087, 2.1], "mean_distance_from_Fe_to_its_5_nearest_O_Å": [1.986, 1.993, 2.0, 2.008, 2.016]}, "(+1/0)_above_the_valence_band_eV": [0.752, 0.697, 0.642, 0.548, 0.438], "(0/-1)_above_the_valence_band_eV": [1.279, 1.227, 1.182, 1.101, 1.009]}, "uniaxial_stress_along_[1 0 0]": {"strain_%": [-1.0, 0.0, 1.0], "stress_GPa": [-1.6, 0.0, 1.59], "volume_change_per_unit_strain": 0.39, "band_gap_eV": [4.221, 4.19, 4.157], "charge_+1": {"change_in_formation_energy_meV": [-14, 0, 14], "the_same_at_the_conduction_band_meV": [17, 0, -19], "mean_distance_from_Mg_to_its_6_nearest_O_Å": [2.08, 2.082, 2.083], "mean_distance_from_Fe_to_its_5_nearest_O_Å": [1.848, 1.851, 1.854]}, "charge_0": {"change_in_formation_energy_meV": [41, 0, -46], "mean_distance_from_Mg_to_its_6_nearest_O_Å": [2.078, 2.08, 2.082], "mean_distance_from_Fe_to_its_5_nearest_O_Å": [1.916, 1.914, 1.912]}, "charge_-1": {"change_in_formation_energy_meV": [24, 0, -26], "mean_distance_from_Mg_to_its_6_nearest_O_Å": [2.071, 2.073, 2.076], "mean_distance_from_Fe_to_its_5_nearest_O_Å": [1.997, 2.0, 2.003]}, "(+1/0)_above_the_valence_band_eV": [0.697, 0.642, 0.583], "(0/-1)_above_the_valence_band_eV": [1.164, 1.182, 1.202]}}, "run_times": ["HSE06 relaxation and search for lower states of the perfect supercell, in the DFT code (170 atoms): 29 s on one H200.", "HSE06 relaxation and search for lower states, in the DFT code, 3 runs (170 atoms): 35 to 39 s each on one H100.", "HSE06 relaxations and searches for lower states under strain of the perfect supercell, in the DFT code, 2 runs (170 atoms): 53 to 57 s each on one H200.", "HSE06 relaxations and searches for lower states under strain of the perfect supercell, in the DFT code (170 atoms): 91 s on one H100.", "HSE06 relaxations and searches for lower states under strain, in the DFT code, 3 runs (170 atoms): 212 to 227 s each on one H100.", "DD-r²SCAN relaxation and search for lower states of the perfect supercell, in the DFT code (170 atoms): 42 s on one H200.", "DD-r²SCAN relaxation and search for lower states, in the DFT code, 3 runs (170 atoms): 49 to 54 s each on one H100.", "r²SCAN relaxation and search for lower states of the perfect supercell, in the DFT code (170 atoms): 139 s on 8 vCPUs (AMD EPYC).", "r²SCAN relaxation and search for lower states, in the DFT code, 3 runs (170 atoms): 389 to 789 s each on 8 vCPUs (AMD EPYC 9755, AMD EPYC 9845, Intel Xeon Platinum 8124M)."]}